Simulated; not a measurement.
{"formula": "Ba2HfTe2S2", "space_group": "I4/mmm", "property": "phonon spectrum", "method": {"name": "harmonic phonons by finite displacements in r²SCAN+rVV10", "program": "The DFT code for the forces and phonopy 4.13 for the interpolation, with our own scripts for the force constants and sums", "known_error": "In our tests of r²SCAN on insulators without moments, the highest optical frequency at Γ, without any longitudinal shift, was typically 1.3% from the measured one (91 crystals) and the entropy at 298 K 1.2% (62), with nine in ten within about 6 and 4%, but one soft polar mode was 30% too low."}, "notes": ["The force constants are from frozen waves at 4 distinct wavevectors, on a superlattice that is at least 9 Å across.", "The LO–TO splitting is from Born charges and ε∞ found by perturbation theory with r²SCAN.", "The optical frequencies at Γ are without the shift of the longitudinal modes.", "On a superlattice under 10 Å across the displacements may be off by 5% or more, since it has few of the long waves on which they rest.", "The sums over the modes are given whether or not the crystal survives to each temperature, and leave out anharmonicity and thermal expansion.", "An instability between the calculated wavevectors could be missed, as could a weak one to a uniform strain.", "The Debye temperature is that of a Debye spectrum with the same mean frequency, and can lie far from the usual one, which rests on the sound waves.", "The dispersion's lines are in the reciprocal axes of the conventional cell, and run from Γ up to the wave that doubles the primitive cell. A point with * is interpolated, which is least sure for the lowest branches, and can make a real mode imaginary. At ζ = 0 the longitudinal modes have their shift for that direction. On a superlattice under 10 Å across, a low mode with * can be off by half or more, as one was in our test of HfVGe.", "Wavevectors q are in the reciprocal axes of the conventional cell.", "The values leave out spin–orbit coupling.", "The remaining notes are on the crystal's structure and ground state.", "The ground state's two gaps alone don't show whether spin–orbit coupling has inverted the bands.", "With spin–orbit coupling a gap in r²SCAN+rVV10 is usually too narrow, unless the bands are inverted, so it needn't be nearer the real one than the gap without."], "caution": "The crystal's structure or ground state is in some doubt; see the notes after the results.", "values": {"has_imaginary_modes": false, "highest_frequency_cm-1": 431, "optical_frequencies_at_gamma_cm-1": [53, 53, 59, 59, 87, 90, 90, 94, 96, 96, 120, 120, 124, 137, 151, 189, 320, 320], "highest_longitudinal_frequency_at_gamma_cm-1": 377, "frequencies_at_zone_boundary_cm-1": {"q = (0, 0, 1)": [21, 21, 50, 50, 57, 61, 61, 69, 82, 92, 92, 94, 94, 120, 120, 150, 150, 158, 207, 321, 321], "q = (1/2, 1/2, 0)": [49, 51, 54, 56, 59, 60, 78, 88, 88, 89, 95, 97, 123, 133, 168, 168, 169, 170, 221, 318, 431], "q = (1/2, 0, 1/2)": [51, 58, 61, 72, 73, 73, 74, 79, 82, 82, 92, 99, 129, 141, 145, 168, 168, 173, 189, 317, 405]}, "dispersion_cm-1": {"(ζ, 0, 0)": {"ζ = 0": [0, 0, 0, 53, 53, 59, 66, 87, 90, 93, 94, 96, 96, 120, 124, 137, 151, 172, 189, 320, 377], "ζ = 1/4*": [28, 39, 58, 61, 62, 62, 78, 83, 86, 91, 96, 99, 118, 131, 135, 145, 157, 179, 183, 319, 393], "ζ = 1/2*": [49, 58, 62, 72, 73, 74, 74, 75, 82, 85, 92, 99, 129, 142, 144, 168, 168, 173, 189, 317, 405], "ζ = 3/4*": [43, 47, 59, 62, 62, 63, 75, 77, 87, 87, 90, 97, 114, 124, 144, 151, 157, 171, 190, 319, 374], "ζ = 1": [21, 21, 50, 50, 57, 61, 61, 69, 82, 92, 92, 94, 94, 120, 120, 150, 150, 158, 207, 321, 321]}, "(ζ, ζ, 0)": {"ζ = 0": [0, 0, 0, 53, 53, 59, 66, 87, 90, 93, 94, 96, 96, 120, 124, 137, 151, 172, 189, 320, 377], "ζ = 1/8*": [20, 29, 47, 54, 61, 74, 77, 82, 94, 95, 95, 96, 99, 121, 128, 136, 154, 181, 185, 320, 386], "ζ = 1/4*": [39, 45, 56, 68, 71, 77, 80, 90, 91, 93, 93, 111, 122, 127, 132, 133, 161, 178, 202, 319, 406], "ζ = 3/8*": [52, 53, 57, 57, 68, 78, 78, 82, 90, 93, 93, 95, 126, 133, 155, 157, 167, 172, 217, 319, 424], "ζ = 1/2": [49, 51, 54, 56, 59, 60, 78, 88, 88, 89, 95, 97, 123, 133, 168, 168, 169, 170, 221, 318, 431]}, "(0, 0, ζ)": {"ζ = 0": [0, 0, 0, 53, 53, 59, 59, 89, 90, 90, 94, 96, 96, 120, 120, 137, 151, 164, 207, 320, 320], "ζ = 1/4*": [8, 8, 18, 52, 52, 59, 59, 84, 90, 90, 96, 96, 96, 120, 120, 139, 151, 164, 207, 321, 321], "ζ = 1/2*": [14, 14, 36, 51, 51, 60, 60, 76, 91, 91, 94, 95, 95, 120, 120, 142, 150, 162, 207, 321, 321], "ζ = 3/4*": [19, 19, 50, 50, 50, 61, 61, 70, 88, 91, 91, 95, 95, 120, 120, 147, 150, 159, 207, 321, 321], "ζ = 1": [21, 21, 50, 50, 57, 61, 61, 69, 82, 92, 92, 94, 94, 120, 120, 150, 150, 158, 207, 321, 321]}}, "density_of_states": {"bin_width_cm-1": 25, "percent_of_modes": [0, 5, 24, 27, 7, 11, 11, 5, 2, 0, 0, 0, 5, 0, 0, 1, 2, 0]}, "mean_frequency_cm-1": 128, "mean_frequency_by_element_cm-1": {"Ba": 79, "Hf": 111, "Te": 91, "S": 222}, "debye_temperature_of_the_mean_frequency_K": 245, "widest_gap_cm-1": 96, "branch_groups": [{"branches": 19, "range_cm-1": [0, 221], "kinetic_energy_percent": {"Ba": 32, "Te": 32, "S": 21, "Hf": 16}}, {"branches": 2, "range_cm-1": [317, 431], "kinetic_energy_percent": {"S": 97}}], "zero_point_energy_meV_per_atom": 23.7, "vibrational_free_energy_meV_per_atom": {"50 K": 23, "100 K": 16, "200 K": -11, "298 K": -49, "600 K": -211, "1000 K": -484}, "vibrational_entropy_J_per_K_mol_atoms": {"50 K": 7.2, "100 K": 18.1, "200 K": 32.7, "298 K": 42.1, "600 K": 59.1, "1000 K": 71.8}, "isochoric_heat_capacity_J_per_K_mol_atoms": {"50 K": 12.0, "100 K": 18.9, "200 K": 22.8, "298 K": 23.9, "600 K": 24.7, "1000 K": 24.8}, "isochoric_specific_heat_at_298_K_J_per_g_K": 0.216, "mean_on_site_force_constant_N_per_m": {"Ba": 55, "Hf": 159, "Te": 71, "S": 113}, "rms_displacement_along_one_axis_at_298_K_Å": {"Ba": 0.108, "Hf": 0.086, "Te": 0.105, "S": 0.105}, "rms_displacement_along_one_axis_at_0_K_Å": {"Ba": 0.041, "Hf": 0.033, "Te": 0.041, "S": 0.055}, "rms_displacement_by_axis_at_298_K_Å": {"Ba": {"c": 0.108, "perpendicular to c": 0.108}, "Hf": {"c": 0.101, "perpendicular to c": 0.077}, "Te": {"c": 0.087, "perpendicular to c": 0.113}, "S": {"c": 0.115, "perpendicular to c": 0.1}}}, "structure": {"cell": {"a": 4.995, "c": 17.385}, "sites": [["Ba", "4e", 0, 0, 0.3689], ["Hf", "2a", 0, 0, 0], ["Te", "4e", 0, 0, 0.1674], ["S", "4c", 0, 0.5, 0]], "relaxed_in": "r²SCAN+rVV10", "starting_structure": "a guess, made by putting other elements into another crystal's structure, and relaxing or resizing it with learned potentials"}, "ground_state": {"method": "r²SCAN+rVV10", "program": "dft", "energy_above_hull_meV_per_atom": 0, "magnetic_order": "none"}, "notes_on_the_results": {"notes": ["The zone's boundary is listed only where a wave doubles the cell. The softest mode there has 35% of its kinetic energy on Ba, 29% on Hf and 27% on Te, and moves the atoms mostly perpendicular to c.", "The remaining notes are on the crystal's structure and ground state.", "In r²SCAN+rVV10, a gap as narrow as this crystal's is often half the real one, or less."]}, "run_times": {"this_property": ["r²SCAN+rVV10 single point (7 atoms, 288 k-points): 15 s on 4 vCPUs (AMD EPYC).", "r²SCAN+rVV10 single point, 24 runs: from 15 s (7 atoms, 288 k-points) to 38 s (14 atoms, 144 k-points) on 16 vCPUs (AMD EPYC), summing to 11 min.", "r²SCAN DFPT permittivity and Born charges with their ground state (7 atoms, 243 k-points, further k-points of its own for the field's response): 41 s on 16 vCPUs (AMD EPYC).", "phonopy, phonon spectrum and thermal properties from given force constants (7 atoms): 2 s on 4 vCPUs (Intel Xeon).", "phonopy, phonon density of states from given force constants (7 atoms): 1 s on 4 vCPUs (Intel Xeon).", "phonopy, phonon dispersion from given force constants (7 atoms): 2 s on 4 vCPUs (Intel Xeon).", "Together these used 3.1 vCPU-hours."]}}